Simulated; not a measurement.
{"formula": "IrNb3Te6", "space_group": "P6_322", "property": "Bader charges", "method": {"name": "r²SCAN, with Bader's analysis of the density", "program": "our DFT code", "known_error": "In our tests on over 100 crystals, our DFT code's and VASP's mean charges of an element differed by 0.01 e in the median, and by about 0.3 e at most, in perchlorates, where our DFT code's match a calculation with all the electrons."}, "notes": ["Sites are numbered by element in the order of the structure's list, and are given only where an element's atoms differ by 0.05 e or more.", "A Bader charge is not an oxidation state: in a salt it's usually smaller, and in an alloy it also counts how the atoms share the space.", "Our own script averages the atoms' charges, and gives any maximum of the density on a bond between two like atoms of a non-metal or metalloid to those atoms.", "Electrons between the atoms, as in an electride, count as an atom's unless the density has a maximum there.", "The values leave out spin–orbit coupling."], "values": {"mean_charges_e": {"Ir": -0.36, "Nb": 1.11, "Te": -0.5}, "charges_of_unlike_sites_e": {"Nb1": 1.08, "Nb2": 1.13}, "mean_basin_volumes_Å3": {"Ir": 19.8, "Nb": 16.4, "Te": 28.9}}, "structure": {"cell": {"a": 6.51, "c": 13.221}, "sites": [["Ir", "2c", "1/3", "2/3", 0.25], ["Nb", "2a", 0, 0, 0], ["Nb", "4f", "1/3", "2/3", 0.0031], ["Te", "12i", 0.009, 0.3347, 0.8653]], "relaxed_in": "r²SCAN", "starting_structure": "a guess, made by putting other elements into a known structure and scaling its cell"}, "ground_state": {"method": "r²SCAN", "program": "our DFT code", "energy_above_hull_meV_per_atom": 137, "magnetic_order": "none"}, "run_times": {"this_property": ["Our DFT code, r²SCAN single point with Bader charges (20 atoms, 256 k-points): 53 s on 16 vCPUs (Intel Xeon)."]}}